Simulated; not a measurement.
{"material": "Cmcm ZrSi₂(021) on R-3m TlBiS₂(0001)", "family": "metals on semiconductors and insulators", "design": {"substrate": "TlBiS2", "film": "ZrSi2", "fit": 1}, "method": "One abrupt interface between two stoichiometric slabs in vacuum, at 0 K, with the film strained to the substrate. Indices are on the axes of each space group's standard setting. Each crystal was relaxed beforehand in r²SCAN+rVV10 in VASP. The learned potential PET-MAD ranked its faces and endings, and with D3 chose the arrangement, and but for magnetic metals and some other magnets set the film's thinning and inner displacements and each slab's far face, which DFT holds as they are. r²SCAN+rVV10 in our DFT code (PAW, 480 eV, dipole correction) relaxed up to 6 Å on each side of the interface, and the same atoms of each slab alone, for up to three pairs of endings. The values are those of the pair with the highest work of separation less the cost of its two cuts, which is the potential's less what the bare slabs gain in DFT. Band edges are those of the unstrained bulk crystals in HSE06, plus any spin–orbit shift, lined up by the atoms' potentials in each slab's middle, and followed to the interface along any field there. The spin–orbit shifts of TlBiS₂ are HSE06's own, on that build. They're how far the whole zone's edges move, against the mean potential, when the coupling is turned on.", "check_against_measurements": {"summary": "The barriers were compared with published measurements on 249 pairs, whatever face was measured and with a pair's two barriers related by its measured gap, and were 0.45 eV off for electrons and 0.53 for holes (root mean square), with the largest misses on wide gaps. Their differences between two substrates under one metal beat predicting none, though for electrons only narrowly without the gaps of over 5 eV, but those between two metals on one substrate didn't: they were 0.44 eV off against 0.38, though 70% of those measured at 0.2 eV or more had the right sign. The works were compared with those of 62 pairs, mostly from liquid drops on ceramics or glass and then raised by 28% (the median by which the solid metals' calculated surface energies exceed their liquids' measured surface tensions), and were 0.76 J/m² too high on average, most of all on nitrides, SiC and diamond, and their differences were worse than predicting none (1.04 against 0.54 J/m²). The dipole is unchecked. Where two metals' barriers were calculated to differ by 0.65 eV or more, the measured difference was typically a third of that, so a ranking of metals is the calculation's, and may not hold in real contacts. The 25 electron barriers that were calculated at 0.6 eV or less, with 1.5 eV or more for holes, were 0.5 eV too low on average. About a fifth of the library was added after this comparison: most of its magnets, ordered alloys and semimetals, every crystal of over 24 atoms, and those with Pr, Nd or a noble gas. Eleven electron barriers with those metals, seven of them Cr's, were then 0.77 eV off, or 0.43 without Cr on BN, which was 2.2 eV too low. Three more were stopped unfinished.", "properties": {"electron barrier": {"bar": "missed, with an error in a change of substrate of 0.63 eV, against a bar of 0.40 and 1.31 for predicting no change", "least_change_taken_as_resolved": "0.65 eV"}, "hole barrier": {"bar": "missed, with an error in a change of substrate of 0.80 eV, against a bar of 0.40 and 1.71 for predicting no change", "least_change_taken_as_resolved": "0.8 eV"}}, "failed": {"a barrier's change between two metals on one substrate": "an error of 0.44 eV, against a bar of 0.40 and 0.38 for predicting no change", "work of separation": "an error in a change of 1.04 J/m², against a bar of 0.45 and 0.54 for predicting no change"}}, "known_limit": "Against measurements of liquid metals on crystals with a gap, this method's works of separation did worse than predicting no change. They are those of ideal, clean faces, and can be many times the measured ones, above all on diamond, SiC and nitrides. Our DFT code often warns that a k-mesh, which is shifted off Γ, lacks the crystal's symmetry. For 107 bulk crystals with that warning, the HSE06 gaps were within 0.1 eV of VASP's. Its effect on the slabs is untested.", "warnings": ["Nothing tests how far the two crystals would react in time, or whether this interface could be grown. Other faces, endings or oxygen contents can give very different values."], "caution": "Some of these results are doubtful; see the notes after them.", "substrate": {"formula": "TlBiS2", "space_group": "R-3m", "lattice_lengths_A": [4.101, 4.101, 22.053], "face": "(0001)", "cells_in_the_ending": 2, "outer_planes_before_relaxing": "Tl, S₂ at 2.1 Å", "on_the_relaxed_bare_face": "each element's outermost atom lies at a depth of 0.0 Å for Tl, 1.8 Å for S and 3.3 Å for Bi", "hse06_gap_eV": 0.23, "r2scan_rvv10_gap_without_spin_orbit_coupling_eV": 0.58, "spin_orbit_coupling_included": true, "bare_ionisation_energy_eV": 4.3, "bare_electron_affinity_eV": 4.06}, "film": {"formula": "ZrSi2", "space_group": "Cmcm", "lattice_lengths_A": [3.682, 14.811, 3.664], "face": "(021)", "cells_in_the_ending": 1, "outer_planes_before_relaxing": "Si, Si at 0.3 Å, Zr₂ at 1.2 Å, Si at 2.0 Å", "on_the_relaxed_bare_face": "each element's outermost atom lies at a depth of 0.0 Å for Si and 1.1 Å for Zr", "note": "The lattice lengths are the unstrained crystal's, and the bare levels the strained film's.", "bare_work_function_eV": 4.84}, "fit": "3 cells of ZrSi₂(021) on 6 of TlBiS₂(0001), with [11-2] along [1-210], in 87.4 Å² and 144 atoms; the film is strained by −0.5% and −3.8% in the plane and +1.3% along its normal", "values": {"electron_barrier_eV": -0.1, "hole_barrier_eV": 0.33, "work_of_separation_J_per_m2": 0.41, "shortest_distance_across_A": 2.88, "interface_dipole_eV": 0.88}, "standard_errors": {"electron_barrier_eV": 0.1, "hole_barrier_eV": 0.1, "interface_dipole_eV": 0.1}, "definitions": {"electron_barrier_eV": "The substrate's conduction edge less the Fermi level.", "hole_barrier_eV": "The Fermi level less the substrate's valence edge.", "work_of_separation_J_per_m2": "The energy to part the interface into two relaxed slabs, with the film still strained.", "shortest_distance_across_A": "The shortest distance between an atom of the substrate and one of the film.", "interface_dipole_eV": "How far joining raises the film's levels against the substrate's, from where a common vacuum level puts them.", "standard_errors": "Rough allowances for tied endings, a field in a slab, charge in r²SCAN's bands or a semimetal's gap on the k-mesh. They aren't statistical, and leave out the method's own error."}, "search": ["the learned potential PET-MAD, with D3's dispersion, relaxed 32 placings, and has a work of separation of 0.47 J/m² for this one", "TlBiS₂(0001) is made neutral by a partly filled outer plane, and ends, before relaxing and in 2 cells of its face, in Tl, S₂ at 2.1 Å", "ZrSi₂ ends, before relaxing and in one cell of its face, in Si, Si at 0.3 Å, Zr₂ at 1.2 Å, Si at 2.0 Å"], "other_endings": [], "bonding": "shortest distance across 2.88 Å (Si–Tl, the film's atom first); contacts within 1.17 times their covalent radii and 0.7 Å of both atoms' shortest: Si–Tl 1.1 per nm² at 2.88 Å, Zr–Tl 2.3 per nm² at 3.01–3.08 Å", "structure": {"cell_A": [[-8.201, 0.0, 0.0], [-2.05, -10.653, 0.0], [0.0, 0.0, 50.4]], "symbols": "Tl S S Bi Bi S S Tl Tl S S Bi Bi S S Tl Tl S S Bi Bi S S Tl Tl S S Bi Bi S S Tl Tl S S Bi Bi S S Tl Tl S S Bi Bi S S Tl Tl S S Bi Bi S S Tl Tl S S Bi Bi S S Tl Tl S S Bi Bi S S Tl Si Si Zr Zr Si Si Si Si Zr Zr Si Si Si Si Zr Zr Si Si Si Si Zr Zr Si Si Si Si Zr Zr Si Si Si Si Zr Zr Si Si Si Si Zr Zr Si Si Si Si Zr Zr Si Si Si Si Zr Zr Si Si Si Si Zr Zr Si Si Si Si Zr Zr Si Si Si Si Zr Zr Si Si", "substrate_atoms": 72, "positions_from_the_learned_potential_A": [[-8.26, -7.13, 7.35], [-2.0, -8.25, 9.25], [-8.27, -4.77, 9.2], [-6.16, -5.92, 10.79], [-2.07, -5.92, 10.78], [-8.14, -7.06, 12.37], [-4.17, -7.14, 12.34], [-8.2, -4.73, 14.47], [-2.05, -8.29, 14.47], [-2.05, -5.92, 16.58], [-6.15, -5.92, 16.58], [-4.1, -7.1, 18.15], [-8.2, -7.1, 18.15], [-8.2, -4.73, 19.72], [-2.05, -8.29, 19.72], [-6.15, -5.92, 21.82], [-2.05, -5.92, 21.82], [-8.23, -7.14, 23.9], [-6.11, -3.52, 23.92], [-1.99, -8.27, 25.45], [-8.17, -4.71, 25.53], [-6.27, -5.95, 27.1], [-2.03, -5.87, 27.03], [-8.49, -7.2, 28.83], [-4.15, -0.03, 7.35], [-6.1, -1.15, 9.25], [-6.22, -8.32, 9.2], [-4.11, -9.47, 10.79], [-8.22, -9.48, 10.78], [-6.09, -10.61, 12.37], [-0.07, -0.03, 12.34], [-6.15, -8.29, 14.47], [-6.15, -1.18, 14.47], [-8.2, -9.47, 16.58], [-4.1, -9.47, 16.58], [-8.2, -0.0, 18.15], [-4.1, -0.0, 18.15], [-6.15, -8.29, 19.72], [-6.15, -1.18, 19.72], [-4.1, -9.47, 21.82], [-8.2, -9.47, 21.82], [-4.12, -0.0, 23.89], [-4.06, -7.07, 23.93], [-6.12, -1.18, 25.51], [-6.16, -8.27, 25.55], [-4.09, -9.48, 27.01], [-8.14, -9.45, 27.08], [-3.33, -0.18, 28.89], [-2.1, -3.58, 7.35], [-4.05, -4.7, 9.25], [-2.12, -1.22, 9.2], [-8.21, -2.37, 10.79], [-4.12, -2.37, 10.78], [-1.99, -3.51, 12.37], [-6.22, -3.59, 12.34], [-2.05, -1.18, 14.47], [-4.1, -4.73, 14.47], [-4.1, -2.37, 16.58], [-8.2, -2.37, 16.58], [-6.15, -3.55, 18.15], [-2.05, -3.55, 18.15], [-2.05, -1.18, 19.72], [-4.1, -4.73, 19.72], [-8.2, -2.37, 21.82], [-4.1, -2.37, 21.82], [-2.14, -3.59, 23.9], [-10.21, -10.62, 23.9], [-4.13, -4.74, 25.51], [-2.03, -1.2, 25.41], [-8.19, -2.37, 26.99], [-4.06, -2.33, 27.02], [-1.92, -3.4, 28.87], [-3.7, -8.26, 43.05], [-8.26, -9.11, 42.58], [-5.74, -9.66, 41.97], [-2.36, -10.43, 41.8], [-5.89, -0.38, 41.07], [-3.9, -8.22, 40.7], [-1.78, -8.71, 39.77], [-6.74, -9.42, 39.36], [-4.16, -10.02, 38.67], [-6.88, -0.14, 38.4], [-5.64, -7.84, 37.71], [-2.37, -8.56, 37.38], [-8.47, -9.05, 36.41], [-5.2, -9.77, 36.08], [-2.6, -10.37, 35.38], [-6.69, -7.59, 35.11], [-4.1, -8.19, 34.43], [-9.05, -8.91, 34.02], [-6.93, -9.4, 33.1], [-3.59, -10.13, 32.69], [-7.12, -0.09, 31.98], [-5.13, -7.93, 31.82], [-2.6, -8.51, 31.15], [-7.19, -9.33, 30.76], [-2.34, -1.16, 43.05], [-6.9, -2.01, 42.58], [-4.37, -2.56, 41.97], [-0.99, -3.32, 41.8], [-6.57, -3.93, 41.07], [-2.54, -1.11, 40.7], [-0.41, -1.61, 39.77], [-5.38, -2.32, 39.36], [-2.79, -2.92, 38.67], [-7.56, -3.69, 38.4], [-4.27, -0.74, 37.71], [-1.0, -1.46, 37.38], [-7.11, -1.95, 36.41], [-3.83, -2.66, 36.08], [-1.23, -3.26, 35.39], [-5.32, -0.49, 35.11], [-2.73, -1.08, 34.43], [-7.68, -1.79, 34.03], [-5.58, -2.29, 33.08], [-2.21, -3.01, 32.72], [-7.79, -3.64, 32.02], [-3.75, -0.84, 31.82], [-1.19, -1.42, 31.19], [-5.79, -2.26, 30.73], [-3.02, -4.71, 43.05], [-7.58, -5.56, 42.58], [-5.05, -6.11, 41.97], [-1.68, -6.88, 41.8], [-7.26, -7.48, 41.07], [-3.22, -4.67, 40.7], [-1.09, -5.16, 39.77], [-6.06, -5.87, 39.36], [-3.47, -6.47, 38.67], [-8.24, -7.24, 38.4], [-4.96, -4.29, 37.71], [-1.69, -5.01, 37.38], [-7.79, -5.5, 36.41], [-4.52, -6.22, 36.08], [-1.92, -6.82, 35.38], [-6.01, -4.04, 35.11], [-3.41, -4.64, 34.44], [-8.38, -5.35, 34.03], [-6.27, -5.84, 33.09], [-2.92, -6.62, 32.73], [-8.49, -7.18, 31.99], [-4.42, -4.39, 31.86], [-1.89, -4.97, 31.28], [-6.43, -5.76, 30.73]], "relaxed_positions_A": [[-8.26, -7.13, 7.35], [-2.0, -8.25, 9.25], [-8.27, -4.77, 9.2], [-6.16, -5.92, 10.79], [-2.07, -5.92, 10.78], [-8.14, -7.06, 12.37], [-4.17, -7.14, 12.34], [-8.2, -4.73, 14.47], [-2.05, -8.29, 14.47], [-2.05, -5.92, 16.58], [-6.15, -5.92, 16.58], [-4.1, -7.1, 18.15], [-8.2, -7.1, 18.15], [-8.2, -4.73, 19.72], [-2.05, -8.29, 19.72], [-6.15, -5.92, 21.82], [-2.05, -5.92, 21.82], [-8.22, -7.14, 23.92], [-6.12, -3.52, 23.96], [-1.98, -8.28, 25.43], [-8.17, -4.7, 25.58], [-6.27, -5.95, 27.13], [-2.04, -5.88, 27.07], [-8.59, -7.2, 28.85], [-4.15, -0.03, 7.35], [-6.1, -1.15, 9.25], [-6.22, -8.32, 9.2], [-4.11, -9.47, 10.79], [-8.22, -9.48, 10.78], [-6.09, -10.61, 12.37], [-0.07, -0.03, 12.34], [-6.15, -8.29, 14.47], [-6.15, -1.18, 14.47], [-8.2, -9.47, 16.58], [-4.1, -9.47, 16.58], [-8.2, 0.0, 18.15], [-4.1, 0.0, 18.15], [-6.15, -8.29, 19.72], [-6.15, -1.18, 19.72], [-4.1, -9.47, 21.82], [-8.2, -9.47, 21.82], [-4.12, -0.01, 23.91], [-4.08, -7.07, 23.96], [-6.13, -1.17, 25.53], [-6.17, -8.26, 25.59], [-4.09, -9.48, 27.02], [-8.17, -9.44, 27.13], [-3.18, -0.17, 28.95], [-2.1, -3.58, 7.35], [-4.05, -4.7, 9.25], [-2.12, -1.22, 9.2], [-8.21, -2.37, 10.79], [-4.12, -2.37, 10.78], [-1.99, -3.51, 12.37], [-6.22, -3.59, 12.34], [-2.05, -1.18, 14.47], [-4.1, -4.73, 14.47], [-4.1, -2.37, 16.58], [-8.2, -2.37, 16.58], [-6.15, -3.55, 18.15], [-2.05, -3.55, 18.15], [-2.05, -1.18, 19.72], [-4.1, -4.73, 19.72], [-8.2, -2.37, 21.82], [-4.1, -2.37, 21.82], [-2.13, -3.59, 23.93], [-10.22, -10.62, 23.92], [-4.15, -4.74, 25.5], [-2.05, -1.2, 25.43], [-8.19, -2.37, 27.02], [-4.09, -2.32, 27.05], [-2.01, -3.44, 28.83], [-3.7, -8.28, 43.04], [-8.26, -9.12, 42.57], [-5.73, -9.68, 41.96], [-2.35, -10.44, 41.79], [-5.89, -0.39, 41.06], [-3.9, -8.23, 40.69], [-1.77, -8.73, 39.76], [-6.74, -9.44, 39.35], [-4.15, -10.03, 38.66], [-6.87, -0.15, 38.39], [-5.64, -7.86, 37.7], [-2.37, -8.57, 37.37], [-8.47, -9.06, 36.4], [-5.2, -9.78, 36.07], [-2.58, -10.38, 35.38], [-6.69, -7.6, 35.08], [-4.08, -8.21, 34.41], [-9.05, -8.9, 34.0], [-6.95, -9.4, 33.06], [-3.59, -10.13, 32.7], [-7.1, -0.09, 31.99], [-5.11, -7.95, 31.83], [-2.59, -8.55, 31.13], [-7.2, -9.33, 30.73], [-2.33, -1.17, 43.04], [-6.89, -2.02, 42.57], [-4.36, -2.58, 41.96], [-0.99, -3.34, 41.79], [-6.57, -3.94, 41.06], [-2.53, -1.13, 40.69], [-0.4, -1.62, 39.76], [-5.37, -2.33, 39.35], [-2.78, -2.93, 38.66], [-7.56, -3.7, 38.39], [-4.27, -0.76, 37.7], [-1.0, -1.47, 37.37], [-7.1, -1.96, 36.4], [-3.83, -2.68, 36.07], [-1.21, -3.28, 35.38], [-5.32, -0.5, 35.09], [-2.71, -1.09, 34.42], [-7.68, -1.81, 34.01], [-5.58, -2.29, 33.06], [-2.21, -3.03, 32.7], [-7.77, -3.65, 32.0], [-3.74, -0.87, 31.83], [-1.15, -1.43, 31.21], [-5.78, -2.26, 30.71], [-3.02, -4.72, 43.04], [-7.58, -5.57, 42.57], [-5.05, -6.13, 41.96], [-1.67, -6.89, 41.79], [-7.25, -7.49, 41.06], [-3.21, -4.68, 40.69], [-1.09, -5.17, 39.76], [-6.06, -5.88, 39.35], [-3.47, -6.48, 38.66], [-8.24, -7.26, 38.39], [-4.95, -4.31, 37.7], [-1.68, -5.02, 37.37], [-7.78, -5.51, 36.4], [-4.51, -6.23, 36.07], [-1.9, -6.83, 35.39], [-6.01, -4.05, 35.08], [-3.39, -4.66, 34.42], [-8.38, -5.36, 34.0], [-6.29, -5.85, 33.06], [-2.91, -6.62, 32.72], [-8.47, -7.18, 31.93], [-4.42, -4.4, 31.85], [-1.88, -5.02, 31.24], [-6.42, -5.78, 30.71]], "largest_force_eV_per_A": 0.048}, "notes_on_the_results": {"warnings": ["TlBiS₂'s bare levels, and so the dipole, are those of its partly filled plane, and may be far from a real surface's. So may the line-up, where the crystals hardly bond.", "Spin–orbit coupling may close or invert TlBiS₂'s gap, so its edges may be out by a few tenths of an eV.", "A negative barrier's size isn't reliable, since the edges were corrected after the charge had settled, and the k-mesh misses the band's extremum. It means that there is little or no barrier, and that the other is about the gap.", "The comparison with measurements had no search of the whole zone, and took every spin–orbit shift from r²SCAN, so it doesn't test how the edges of TlBiS₂ are found here."]}, "run_times": ["structure search with the learned potential PET-MAD and D3 (144 atoms): 304 s on 16 vCPUs (AMD EPYC).", "r²SCAN+rVV10 potentials and edges of a bulk crystal in our DFT code (4 atoms): 7 s on 16 vCPUs (Intel Xeon).", "HSE06 band edges of a bulk crystal in our DFT code (4 atoms): 9 s on 16 vCPUs (Intel Xeon).", "r²SCAN+rVV10 relaxation of a slab in our DFT code, 3 runs (72 to 144 atoms): 54 to 287 s each on 16 vCPUs (Intel Xeon).", "r²SCAN+rVV10 single point of a slab in our DFT code, 3 runs (72 to 144 atoms): 53 to 323 s each on 16 vCPUs (Intel Xeon).", "HSE06 band edges of TlBiS₂, at listed points and over the zone, in our DFT code (4 atoms): 13 s on 16 vCPUs (AMD EPYC).", "HSE06 band edges of TlBiS₂ over the zone, without and with spin–orbit coupling, each started from r²SCAN, in our DFT code (4 atoms): 46 s on 16 vCPUs (Intel Xeon)."]}